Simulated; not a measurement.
{"reaction": "SiBr4 + SiH(CH3)3 → SiHBr3 + SiBr(CH3)3", "what": "Exchange of ligands in the gas: Br on Si changes places with H on the Si of SiH(CH3)3.", "about": "One reaction of two uncharged molecules in the gas. The first is a precursor for atomic layer or chemical vapour deposition, a fragment of one or the product of its earlier exchanges, and the other a co-reactant, etchant, by-product or radical that it may meet. Such reactions run where doses overlap, and are only analogues of those on a surface. The reaction was listed by rule, so the same pair may react faster in another way, and its molecules may never have been made. Each is taken as a monomer, though some, such as BH3 and many of Al's, dimerise. Formulas show which atoms are joined, and no multiple bonds.", "method": {"program": "PySCF 2.15.1, in Gaussian basis sets with density fitting. Elements beyond Kr have scalar-relativistic core potentials, and lighter ones no relativity.", "search": "The learned potential OrbMol-v2 searched each molecule's shapes, conformers and spins. It sought the path from random guesses with the bonds half made, and by drawing the free molecules together, and followed each saddle down on both sides. Isomers of one complex are taken to interconvert freely.", "structures": "The lowest few forms of each molecule and the lowest path's saddles were relaxed in ωB97X-D3(BJ), in def2-TZVP with def2-SVP on C and H. So were that path's intermediates, and the reactants' complex and the deepest one where the potential binds them by over 34 kJ/mol, in one whole spin. That functional also gave the harmonic vibrations (by finite differences), the dipoles, the Mayer bond orders and the Hirshfeld charges, whose free atoms are spherical, spin-restricted Hartree–Fock ones.", "energies": "Single points on those structures in def2-TZVPD, with no counterpoise correction. ωB97M-V is the main method, and each molecule has the spin that is lowest in it. Open shells are unrestricted, and so is a singlet saddle, pair's complex or molecule with a partly filled d shell, where ωB97X-D3(BJ) finds that lower. Those states were tested for stability only in that functional, from which the others start. The d⁰ molecules of Cr, Ru and Os were tested too, unless a doubt says otherwise, but are taken as open shells only where all four functionals prefer that by 8 kJ/mol or more, since exact exchange favours it. Other singlet molecules are restricted and untested. r²SCAN has no exact exchange, and usually puts barriers too low. Spin–orbit coupling is left out, but for the levels of free O, OH and halogen atoms, which are from separate first-order PBE0 runs in our DFT code.", "CCSD(T)": "On restricted Hartree–Fock orbitals with a frozen core, in def2-TZVPP, plus MP2's change on going to def2-QZVPP. It isn't extrapolated to a complete basis. Transition metals' outer s and p shells, and the d shells of Ga to Br and In to I, are correlated in these valence bases with no counterpoise correction, which overbinds their saddles and complexes (by up to 26 kJ/mol, or 39%, in a few tests in MP2).", "thermal_terms": "Ideal gases at 1 bar, of rigid rotors with unscaled harmonic vibrations, each in one conformer. The entropy of modes under about 100 cm⁻¹ is damped by Grimme's formula. All the methods share these terms.", "rates": "Transition-state theory from the free reactants over each saddle, with Eckart's tunnelling. That is in series with their meeting, as hard spheres 5 Å across, and with the products' parting, by detailed balance with such a meeting (or for a single product, with its falling apart at kT/h). They're forward rates, in the limit of high pressure, with any complex in a steady state. An error of 10 kJ/mol changes one eightfold at 300 °C. The shared entropies' error can be tenfold too, and isn't in the spread."}, "known_errors": ["Against measurements on small molecules, ωB97M-V missed three of our five marks. Its reaction enthalpies are off by 7 kJ/mol on average (8%) in 27 cases with no transition metal, which passed, and by 20 (24%) in 14 with one, which missed. Its 16 rates of abstraction are off threefold on average, which passed. Its 12 other rates are off twentyfold, and their changes between like cases by 106%, which missed. The worst are its only two of transition metals: Ti(NMe2)4 with NH3 is ten million times too slow, for no known reason, and Fe(CO)4 with H2, which changes spin, 20,000 times too fast. Its 20 activation energies are off by 7 kJ/mol (42%), which missed. In that order CCSD(T), which lacks that Ti case, is off by 6%, 16%, elevenfold, eightfold and 21%. Four more cases have no calculated rate. Nearly all the rates are of silanes and germanes, and none is of Mo, W, Ru, Rh or Ir, nor of an exchange between centres, a silylation, an addition to an oxo or a transfer of O.", "In 47 random cases with a rate, most of them small, a separate search from other random starts gave one over ten times higher in 1 (2%), by 300,000 times, and over ten times lower in 2.", "DFT refines only the potential's lowest saddle for a stage, unless that fails. "], "molecules": {"SiBr4": {"spin": "singlet", "reacting_bonds": ["Si–Br 2.18 Å, order 1.26"], "charges_e": ["Si +0.25"], "dipole_D": 0.01, "symmetry_number": 12}, "SiH(CH3)3": {"spin": "singlet", "reacting_bonds": ["Si–H 1.49 Å, order 0.94"], "charges_e": ["Si +0.36"], "dipole_D": 0.64, "symmetry_number": 3}, "SiHBr3": {"spin": "singlet", "reacting_bonds": ["Si–H 1.47 Å, order 0.94"], "charges_e": ["Si +0.28"], "dipole_D": 0.7, "symmetry_number": 3}, "SiBr(CH3)3": {"spin": "singlet", "reacting_bonds": ["Si–Br 2.24 Å, order 1.06"], "charges_e": ["Si +0.37"], "dipole_D": 2.55, "symmetry_number": 3}}, "reaction_enthalpy_at_298_K_kJ_mol": {"ωB97M-V": -32.0, "PW6B95-D3(BJ)": -29.6, "PBE0-D3(BJ)": -31.5, "r²SCAN-D4": -31.7, "CCSD(T)": -31.8, "range": "2.4 kJ/mol, 8% of their mean size", "signs": "agree"}, "of_which_zero_point_kJ_mol": 1.9, "reaction_entropy_at_298_K_J_mol_K": 15.4, "ωB97M-V_reaction_free_energy_at_1_bar_kJ_mol": {"100 °C": -38.0, "200 °C": -39.9, "300 °C": -42.0, "400 °C": -44.0}, "paths": [{"whole_spin": "singlet", "tries": 128, "path": "The lowest found. A lower one may exist.", "stages": [{"saddle_between": "the reactants' complex and the products' complex, by descents in DFT", "imaginary_mode_cm-1": "210i", "enthalpy_over_the_free_reactants_at_298_K_kJ_mol": {"ωB97M-V": 157.8, "PW6B95-D3(BJ)": 146.1, "PBE0-D3(BJ)": 144.1, "r²SCAN-D4": 152.1, "range": "13.7 kJ/mol, 9% of their mean size", "signs": "agree"}, "of_which_zero_point_kJ_mol": 3.3, "entropy_at_298_K_J_mol_K": -160.2, "parting": ["Si–Br 2.48 Å, order 0.73", "Si–H 1.77 Å, order 0.31"], "forming": ["Si–H 1.53 Å, order 0.61", "Si–Br 2.74 Å, order 0.41"], "other_bonds_between_the_two": ["Si–Si 2.99 Å, order 0.16"], "charge_on_the_first_reactants_atoms_e": -0.21, "structure_Å": "Br 0.00 0.00 0.00; Si -2.11 -0.47 0.75; Br -4.56 -0.33 1.01; Br -2.29 -2.45 -0.20; Br -1.75 -0.44 2.92; C -4.35 2.44 2.56; H -4.24 3.50 2.85; H -3.89 1.82 3.35; H -5.41 2.18 2.49; Si -3.47 2.19 0.95; H -2.44 0.94 0.23; C -4.40 2.61 -0.60; H -5.45 2.29 -0.54; H -4.35 3.70 -0.75; H -3.94 2.13 -1.48; C -1.85 3.09 1.07; H -2.05 4.14 1.32; H -1.28 3.05 0.13; H -1.21 2.67 1.86"}]}], "rates": {"°C": [100, 200, 300, 400], "log10_rate_constant_cm3_per_molecule_and_s": {"ωB97M-V": [-37.0, -32.2, -29.1, -26.9], "PW6B95-D3(BJ)": [-35.3, -30.9, -28.0, -26.0], "PBE0-D3(BJ)": [-35.0, -30.7, -27.8, -25.8], "r²SCAN-D4": [-36.2, -31.6, -28.6, -26.4], "range": [2.0, 1.5, 1.3, 1.1]}, "ωB97M-V_log10_chance_per_collision": [-27.4, -22.7, -19.6, -17.5], "ωB97M-V_limited_at_300_°C_by": "a saddle", "ωB97M-V_tunnelling_factor_at_the_highest_saddle": [1.0, 1.0, 1.0, 1.0]}, "run_times": ["search over shapes, conformers and spins, with the learned potential OrbMol-v2, 4 runs (5 to 14 atoms): 17 to 24 s each on 4 vCPUs (AMD EPYC, Intel Xeon).", "ωB97X-D3(BJ) relaxations and vibrations, and single points in four functionals, in PySCF, 3 runs (5 to 14 atoms): 151 to 312 s each on 8 vCPUs (AMD EPYC, Intel Xeon).", "ωB97X-D3(BJ) relaxations and vibrations, and single points in four functionals, in PySCF (14 atoms): 213 s on 4 vCPUs (AMD EPYC).", "search for a reaction's path, with the learned potential OrbMol-v2, 2 runs (19 atoms): 452 to 514 s each on 16 vCPUs (AMD EPYC, Intel Xeon).", "ωB97X-D3(BJ) saddle search and vibrations, and single points in four functionals, in PySCF (19 atoms): 11,148 s on 16 vCPUs (Intel Xeon).", "CCSD(T) in a triple-zeta basis, and MP2 in that and a quadruple-zeta one, in PySCF, 2 runs (5 to 14 atoms): 351 to 935 s each on 16 vCPUs (AMD EPYC).", "CCSD(T) in a triple-zeta basis, and MP2 in that and a quadruple-zeta one, in PySCF, 2 runs (5 to 14 atoms): 291 to 525 s each on 8 vCPUs (AMD EPYC, Intel Xeon)."]}